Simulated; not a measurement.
{"material": "I-4 ZnIn₂Te₄(100) on C2/m As₂Te₃(201)", "family": "junctions of semiconductors and insulators", "design": {"substrate": "As2Te3", "film": "ZnIn2Te4", "fit": 1}, "method": "One abrupt interface between two stoichiometric slabs in vacuum, at 0 K, with the film strained to the substrate. Indices are on the axes of each space group's standard setting. Each crystal was relaxed beforehand in r²SCAN+rVV10 in VASP. The learned potential PET-MAD ranked its faces and endings, and with D3 chose the arrangement, and but for magnetic metals and some other magnets set the film's thinning and inner displacements and each slab's far face, which DFT holds as they are. r²SCAN+rVV10 in our DFT code (PAW, 480 eV, dipole correction) relaxed up to 6 Å on each side of the interface, and the same atoms of each slab alone, for up to three pairs of endings. The values are those of the pair with the highest work of separation less the cost of its two cuts, which is the potential's less what the bare slabs gain in DFT. Band edges are those of the unstrained bulk crystals in HSE06, plus any spin–orbit shift from r²SCAN in VASP, lined up by the atoms' potentials in each slab's middle, and followed to the interface along any field there.", "check_against_measurements": {"summary": "The valence offsets were compared with published measurements on 103 pairs, whatever face was measured, and the conduction offsets on 40, many of them derived from measured gaps. They were 0.91 and 0.93 eV off (root mean square). Half of the valence offsets were within 0.38 eV, but 19 missed by over 1 eV, and the worst by 3.9 eV. Sorted afterwards, those with a face that is said to be made neutral by a partly filled plane, or with a warning of a field, did no better than predicting no change, and those with a gap of over 6 eV were about 1.2 eV off. The work and the dipole are unchecked. About a fifth of the library was added after this comparison: most of its magnets, ordered alloys and semimetals, every crystal of over 24 atoms, and those with Pr, Nd or a noble gas.", "properties": {"valence offset": {"bar": "missed, with a mean error in a change of 0.92 eV, against a bar of 0.35 and 1.76 for predicting no change", "least_change_taken_as_resolved": "0.95 eV"}, "conduction offset": {"bar": "missed, with a mean error in a change of 0.70 eV, against a bar of 0.35 and 1.42 for predicting no change", "least_change_taken_as_resolved": "0.95 eV"}}}, "known_limit": "Our DFT code often warns that a k-mesh, which is shifted off Γ, lacks the crystal's symmetry. For 107 bulk crystals with that warning, the HSE06 gaps were within 0.1 eV of VASP's. Its effect on the slabs is untested.", "warnings": ["Spin–orbit coupling may close or invert As₂Te₃'s gap, which these edges don't allow for, so they may be out by a few tenths of an eV.", "Nothing tests how far the two crystals would react in time, or whether this interface could be grown. Other faces, endings or oxygen contents can give very different values."], "caution": "Some of these results are doubtful; see the notes after them.", "substrate": {"formula": "As2Te3", "space_group": "C2/m", "lattice_lengths_A": [14.653, 4.022, 10.022], "face": "(201)", "cells_in_the_ending": 1, "outer_planes_before_relaxing": "Te, Te at 0.6 Å, AsTe at 1.3 Å, As at 1.9 Å", "on_the_relaxed_bare_face": "each element's outermost atom lies at a depth of 0.0 Å for Te and 1.4 Å for As", "hse06_gap_eV": 0.67, "r2scan_rvv10_gap_without_spin_orbit_coupling_eV": 0.57, "spin_orbit_coupling_included": true, "bare_ionisation_energy_eV": 4.98, "bare_electron_affinity_eV": 4.31}, "film": {"formula": "ZnIn2Te4", "space_group": "I-4", "lattice_lengths_A": [6.153, 6.153, 12.383], "face": "(100)", "cells_in_the_ending": 1, "outer_planes_before_relaxing": "Te₂, ZnIn₂ at 1.8 Å (the cut goes through a plane of Te₃, and leaves it partly filled, with Te₂)", "on_the_relaxed_bare_face": "each element's outermost atom lies at a depth of 0.0 Å for Te, 1.6 Å for In and 2.1 Å for Zn", "note": "The lattice lengths are the unstrained crystal's, and the bare levels the strained film's.", "hse06_gap_eV": 1.45, "r2scan_rvv10_gap_without_spin_orbit_coupling_eV": 1.36, "spin_orbit_coupling_included": true, "bare_ionisation_energy_eV": 5.76, "bare_electron_affinity_eV": 4.32}, "fit": "2 cells of ZnIn₂Te₄(100) on 3 of As₂Te₃(201), with [010] along [010], in 155.4 Å² and 232 atoms; the film is strained by +4.0% and −2.0% in the plane and −0.8% along its normal", "values": {"valence_offset_eV": -0.23, "conduction_offset_eV": 0.55, "work_of_separation_J_per_m2": 0.29, "shortest_distance_across_A": 2.89, "interface_dipole_eV": 0.55, "alignment": "straddling (type I), with the lower conduction edge in As₂Te₃ and the higher valence edge in As₂Te₃"}, "standard_errors": {}, "definitions": {"valence_offset_eV": "The film's valence edge less the substrate's.", "conduction_offset_eV": "The film's conduction edge less the substrate's.", "work_of_separation_J_per_m2": "The energy to part the interface into two relaxed slabs, with the film still strained.", "shortest_distance_across_A": "The shortest distance between an atom of the substrate and one of the film.", "interface_dipole_eV": "How far joining raises the film's levels against the substrate's, from where a common vacuum level puts them."}, "search": ["the learned potential PET-MAD, with D3's dispersion, relaxed 32 placings, and has a work of separation of 0.29 J/m² for this one", "As₂Te₃ ends, before relaxing and in one cell of its face, in Te, Te at 0.6 Å, AsTe at 1.3 Å, As at 1.9 Å", "ZnIn₂Te₄ ends, before relaxing and in one cell of its face, in Te₂, ZnIn₂ at 1.8 Å (the cut goes through a plane of Te₃, and leaves it partly filled, with Te₂)"], "other_endings": [], "bonding": "shortest distance across 2.89 Å (In–Te, the film's atom first); contacts within 1.17 times their covalent radii and 0.7 Å of both atoms' shortest: In–Te 1.3 per nm² at 2.89–2.92 Å, Te–As 0.6 per nm² at 2.91 Å", "structure": {"cell_A": [[-12.065, 0.0, 0.0], [-6.032, -12.884, 0.0], [0.0, 0.0, 61.44]], "symbols": "Te Te As Te As As Te As Te Te Te Te As Te As As Te As Te Te Te Te As Te As As Te As Te Te Te Te As Te As As Te As Te Te Te Te As Te As As Te As Te Te Te Te As Te As As Te As Te Te Te Te As Te As As Te As Te Te Te Te As Te As As Te As Te Te Te Te As Te As As Te As Te Te Te Te As Te As As Te As Te Te Te Te As Te As As Te As Te Te Te Te As Te As As Te As Te Te Te Te Zn In In Te Te Te Te Zn In In Te Te Te Te Zn In In Te Te Te Te Zn In In Te Te Te Te Zn In In Te Te Te Te Zn In In Te Te Te Te Zn In In Te Te Te Te Zn In In Te Te Te Te Zn In In Te Te Te Te Zn In In Te Te Te Te Zn In In Te Te Te Te Zn In In Te Te Te Te Zn In In Te Te Te Te Zn In In Te Te Te Te Zn In In Te Te Te Te Zn In In Te Te", "substrate_atoms": 120, "positions_from_the_learned_potential_A": [[-14.07, -12.17, 6.95], [-12.06, -8.79, 7.51], [-12.05, -1.55, 8.25], [-14.08, -5.15, 8.21], [-12.07, -11.18, 8.79], [-14.08, -8.05, 9.39], [-2.0, -1.14, 10.0], [-12.06, -4.76, 9.99], [-14.07, -10.43, 10.68], [-12.06, -7.06, 11.28], [-2.01, -3.83, 12.6], [-12.06, -0.46, 13.24], [-14.08, -6.16, 13.83], [-12.06, -9.83, 13.98], [-12.06, -2.9, 14.52], [-12.06, -12.61, 15.09], [-12.06, -5.69, 15.63], [-14.08, -9.36, 15.77], [-2.01, -2.17, 16.37], [-14.08, -11.69, 17.01], [-12.06, -8.46, 18.28], [-14.08, -5.09, 18.92], [-12.06, -10.79, 19.52], [-12.06, -1.57, 19.66], [-14.08, -7.53, 20.2], [-12.06, -4.36, 20.77], [-14.08, -10.32, 21.31], [-2.01, -1.1, 21.45], [-12.06, -6.8, 22.05], [-2.01, -3.43, 22.69], [-12.04, -0.1, 24.02], [-12.02, -9.7, 24.84], [-12.03, -2.44, 25.22], [-14.01, -6.01, 25.83], [-12.06, -12.23, 26.0], [-14.07, -8.94, 26.83], [-2.08, -2.08, 26.92], [-11.9, -5.6, 27.77], [-14.07, -11.49, 27.93], [-12.14, -7.88, 29.11], [-10.05, -12.17, 6.95], [-8.04, -8.79, 7.51], [-8.03, -1.55, 8.25], [-10.06, -5.15, 8.21], [-8.04, -11.18, 8.79], [-10.06, -8.05, 9.39], [-10.04, -1.14, 10.0], [-8.04, -4.76, 9.99], [-10.05, -10.43, 10.68], [-8.04, -7.06, 11.28], [-10.05, -3.83, 12.6], [-8.04, -0.46, 13.24], [-10.05, -6.16, 13.83], [-8.04, -9.83, 13.98], [-8.04, -2.9, 14.52], [-8.04, -12.61, 15.09], [-8.04, -5.69, 15.63], [-10.05, -9.36, 15.77], [-10.05, -2.17, 16.37], [-10.05, -11.69, 17.01], [-8.04, -8.46, 18.28], [-10.05, -5.09, 18.92], [-8.04, -10.79, 19.52], [-8.04, -1.57, 19.66], [-10.05, -7.53, 20.2], [-8.04, -4.36, 20.77], [-10.05, -10.32, 21.31], [-10.05, -1.1, 21.45], [-8.04, -6.8, 22.05], [-10.05, -3.43, 22.69], [-8.01, -0.15, 24.02], [-8.14, -9.62, 24.78], [-8.07, -2.55, 25.13], [-10.17, -6.08, 25.78], [-8.03, -12.19, 26.0], [-10.02, -9.15, 26.59], [-10.01, -2.03, 27.01], [-7.85, -5.72, 27.14], [-10.02, -11.56, 27.9], [-7.84, -7.94, 28.62], [-6.03, -12.17, 6.95], [-16.08, -8.79, 7.51], [-4.01, -1.55, 8.25], [-6.04, -5.15, 8.21], [-16.09, -11.18, 8.79], [-6.04, -8.05, 9.39], [-6.02, -1.14, 10.0], [-4.02, -4.76, 9.99], [-6.03, -10.43, 10.68], [-4.02, -7.06, 11.28], [-6.03, -3.83, 12.6], [-4.02, -0.46, 13.24], [-6.03, -6.16, 13.83], [-16.09, -9.83, 13.98], [-4.02, -2.9, 14.52], [-16.09, -12.61, 15.09], [-4.02, -5.69, 15.63], [-6.03, -9.36, 15.77], [-6.03, -2.17, 16.37], [-6.03, -11.69, 17.01], [-4.02, -8.46, 18.28], [-6.03, -5.09, 18.92], [-16.09, -10.79, 19.52], [-4.02, -1.57, 19.66], [-6.03, -7.53, 20.2], [-4.02, -4.36, 20.77], [-6.03, -10.32, 21.31], [-6.03, -1.1, 21.45], [-4.02, -6.8, 22.05], [-6.03, -3.43, 22.69], [-4.02, -0.11, 24.0], [-15.92, -9.58, 24.83], [-3.97, -2.54, 24.99], [-6.08, -6.24, 25.28], [-16.04, -12.14, 26.03], [-5.9, -8.96, 26.59], [-5.96, -2.31, 26.81], [-4.05, -5.72, 27.42], [-5.99, -11.39, 27.86], [-4.07, -8.13, 28.54], [-9.28, -11.29, 54.49], [-12.31, -7.88, 54.42], [-11.25, -6.93, 52.35], [-10.43, -12.35, 52.31], [-7.81, -9.53, 52.91], [-12.44, -4.77, 51.4], [-9.12, -1.68, 51.27], [-9.49, -8.23, 50.98], [-12.41, -11.09, 50.9], [-1.8, -0.01, 49.6], [-7.85, -6.42, 49.61], [-10.87, -3.23, 49.62], [-9.44, -11.18, 48.31], [-12.13, -8.11, 48.18], [-12.59, -1.67, 48.01], [-9.25, -4.74, 47.87], [-10.85, -6.42, 46.57], [-10.85, -12.87, 46.57], [-7.84, -9.65, 46.57], [-12.45, -4.74, 45.26], [-9.12, -1.67, 45.12], [-9.57, -8.11, 44.96], [-12.27, -11.18, 44.82], [-7.84, -12.86, 43.51], [-7.84, -6.43, 43.51], [-10.85, -3.21, 43.51], [-9.44, -11.18, 42.21], [-12.13, -8.11, 42.07], [-12.59, -1.67, 41.9], [-9.25, -4.74, 41.77], [-10.85, -6.42, 40.46], [-10.85, -12.87, 40.46], [-7.84, -9.65, 40.46], [-12.45, -4.74, 39.16], [-9.12, -1.67, 39.02], [-9.57, -8.11, 38.85], [-12.27, -11.18, 38.71], [-7.84, -12.86, 37.41], [-7.84, -6.43, 37.41], [-10.85, -3.21, 37.41], [-9.44, -11.18, 36.1], [-12.13, -8.11, 35.97], [-12.59, -1.67, 35.8], [-9.25, -4.74, 35.66], [-10.83, -6.44, 34.38], [-10.88, -12.83, 34.39], [-7.86, -9.61, 34.36], [-12.53, -4.89, 33.11], [-9.28, -1.81, 33.21], [-9.66, -8.17, 32.7], [-12.32, -11.19, 32.57], [-1.56, -0.38, 31.77], [-13.73, -6.55, 31.17], [-11.09, -3.13, 31.47], [-12.34, -1.34, 29.82], [-9.58, -4.55, 29.64], [-15.31, -11.29, 54.49], [-6.28, -7.88, 54.42], [-5.21, -6.93, 52.35], [-16.46, -12.35, 52.31], [-13.84, -9.53, 52.91], [-6.41, -4.77, 51.4], [-3.09, -1.68, 51.27], [-15.52, -8.23, 50.98], [-6.38, -11.09, 50.9], [-7.84, -0.01, 49.6], [-13.88, -6.42, 49.61], [-4.84, -3.23, 49.62], [-15.47, -11.18, 48.31], [-6.1, -8.11, 48.18], [-6.56, -1.67, 48.01], [-3.22, -4.74, 47.87], [-4.82, -6.42, 46.57], [-16.89, -12.87, 46.57], [-13.87, -9.65, 46.57], [-6.42, -4.74, 45.26], [-3.08, -1.67, 45.12], [-15.61, -8.11, 44.96], [-6.24, -11.18, 44.82], [-13.87, -12.86, 43.51], [-13.87, -6.43, 43.51], [-4.82, -3.21, 43.51], [-15.47, -11.18, 42.21], [-6.1, -8.11, 42.07], [-6.56, -1.67, 41.9], [-3.22, -4.74, 41.77], [-4.82, -6.42, 40.46], [-16.89, -12.87, 40.46], [-13.87, -9.65, 40.46], [-6.42, -4.74, 39.16], [-3.08, -1.67, 39.02], [-15.61, -8.11, 38.85], [-6.24, -11.18, 38.71], [-13.87, -12.86, 37.41], [-13.87, -6.43, 37.41], [-4.82, -3.21, 37.41], [-15.47, -11.18, 36.1], [-6.1, -8.11, 35.97], [-6.56, -1.67, 35.8], [-3.22, -4.74, 35.66], [-4.76, -6.48, 34.31], [-16.96, -12.79, 34.4], [-13.86, -9.64, 34.36], [-6.39, -5.0, 32.81], [-3.19, -1.8, 33.12], [-15.54, -8.17, 32.63], [-6.3, -11.15, 32.57], [-7.57, -0.47, 31.89], [-8.15, -6.42, 31.11], [-4.83, -3.24, 31.25], [-6.32, -1.38, 29.91], [-2.78, -4.44, 29.68]], "relaxed_positions_A": [[-14.07, -12.17, 6.95], [-12.06, -8.79, 7.51], [-12.05, -1.55, 8.25], [-14.08, -5.15, 8.21], [-12.07, -11.18, 8.79], [-14.08, -8.05, 9.39], [-2.0, -1.14, 10.0], [-12.06, -4.76, 9.99], [-14.07, -10.43, 10.68], [-12.06, -7.06, 11.28], [-2.01, -3.83, 12.6], [-12.06, -0.46, 13.24], [-14.08, -6.16, 13.83], [-12.06, -9.83, 13.98], [-12.06, -2.9, 14.52], [-12.06, -12.61, 15.09], [-12.06, -5.69, 15.63], [-14.08, -9.36, 15.77], [-2.01, -2.17, 16.37], [-14.08, -11.69, 17.01], [-12.06, -8.46, 18.28], [-14.08, -5.09, 18.92], [-12.06, -10.79, 19.52], [-12.06, -1.57, 19.66], [-14.08, -7.53, 20.2], [-12.06, -4.36, 20.77], [-14.08, -10.32, 21.31], [-2.01, -1.1, 21.45], [-12.06, -6.8, 22.05], [-2.01, -3.43, 22.69], [-12.05, -0.09, 23.99], [-12.02, -9.71, 24.8], [-12.05, -2.45, 25.17], [-13.97, -6.05, 25.84], [-12.06, -12.25, 25.95], [-14.1, -8.98, 26.78], [-2.05, -2.06, 26.89], [-11.94, -5.6, 27.75], [-14.08, -11.51, 27.87], [-12.11, -7.86, 29.14], [-10.05, -12.17, 6.95], [-8.04, -8.79, 7.51], [-8.03, -1.55, 8.25], [-10.06, -5.15, 8.21], [-8.04, -11.18, 8.79], [-10.06, -8.05, 9.39], [-10.04, -1.14, 10.0], [-8.04, -4.76, 9.99], [-10.05, -10.43, 10.68], [-8.04, -7.06, 11.28], [-10.05, -3.83, 12.6], [-8.04, -0.46, 13.24], [-10.05, -6.16, 13.83], [-8.04, -9.83, 13.98], [-8.04, -2.9, 14.52], [-8.04, -12.61, 15.09], [-8.04, -5.69, 15.63], [-10.05, -9.36, 15.77], [-10.05, -2.17, 16.37], [-10.05, -11.69, 17.01], [-8.04, -8.46, 18.28], [-10.05, -5.09, 18.92], [-8.04, -10.79, 19.52], [-8.04, -1.57, 19.66], [-10.05, -7.53, 20.2], [-8.04, -4.36, 20.77], [-10.05, -10.32, 21.31], [-10.05, -1.1, 21.45], [-8.04, -6.8, 22.05], [-10.05, -3.43, 22.69], [-8.03, -0.13, 23.96], [-8.11, -9.67, 24.74], [-8.06, -2.53, 25.05], [-10.18, -6.11, 25.8], [-8.01, -12.2, 25.93], [-10.02, -9.19, 26.54], [-10.01, -2.0, 26.94], [-7.9, -5.75, 27.18], [-10.03, -11.58, 27.82], [-7.85, -7.98, 28.66], [-6.03, -12.17, 6.95], [-16.08, -8.79, 7.51], [-4.01, -1.55, 8.25], [-6.04, -5.15, 8.21], [-16.09, -11.18, 8.79], [-6.04, -8.05, 9.39], [-6.02, -1.14, 10.0], [-4.02, -4.76, 9.99], [-6.03, -10.43, 10.68], [-4.02, -7.06, 11.28], [-6.03, -3.83, 12.6], [-4.02, -0.46, 13.24], [-6.03, -6.16, 13.83], [-16.09, -9.83, 13.98], [-4.02, -2.9, 14.52], [-16.09, -12.61, 15.09], [-4.02, -5.69, 15.63], [-6.03, -9.36, 15.77], [-6.03, -2.17, 16.37], [-6.03, -11.69, 17.01], [-4.02, -8.46, 18.28], [-6.03, -5.09, 18.92], [-16.09, -10.79, 19.52], [-4.02, -1.57, 19.66], [-6.03, -7.53, 20.2], [-4.02, -4.36, 20.77], [-6.03, -10.32, 21.31], [-6.03, -1.1, 21.45], [-4.02, -6.8, 22.05], [-6.03, -3.43, 22.69], [-4.02, -0.15, 23.93], [-15.94, -9.58, 24.82], [-3.97, -2.57, 24.98], [-6.12, -6.29, 25.29], [-16.05, -12.16, 26.0], [-5.9, -8.94, 26.57], [-5.98, -2.25, 26.76], [-4.04, -5.72, 27.41], [-6.01, -11.42, 27.78], [-4.06, -8.12, 28.53], [-9.29, -11.3, 54.52], [-12.32, -7.89, 54.45], [-11.25, -6.94, 52.38], [-10.44, -12.36, 52.33], [-7.82, -9.55, 52.94], [-12.45, -4.78, 51.43], [-9.13, -1.69, 51.3], [-9.49, -8.24, 51.0], [-12.42, -11.1, 50.93], [-1.81, -0.02, 49.63], [-7.85, -6.43, 49.64], [-10.88, -3.24, 49.65], [-9.44, -11.19, 48.34], [-12.14, -8.12, 48.21], [-12.6, -1.68, 48.04], [-9.26, -4.75, 47.9], [-10.86, -6.43, 46.6], [-10.86, -12.88, 46.6], [-7.84, -9.66, 46.59], [-12.46, -4.75, 45.29], [-9.12, -1.68, 45.15], [-9.58, -8.12, 44.98], [-12.27, -11.19, 44.85], [-7.84, -12.87, 43.54], [-7.84, -6.44, 43.54], [-10.86, -3.22, 43.54], [-9.44, -11.19, 42.24], [-12.14, -8.12, 42.1], [-12.6, -1.68, 41.93], [-9.26, -4.75, 41.79], [-10.86, -6.43, 40.49], [-10.86, -12.88, 40.49], [-7.84, -9.66, 40.49], [-12.46, -4.75, 39.19], [-9.12, -1.68, 39.05], [-9.58, -8.12, 38.88], [-12.27, -11.19, 38.74], [-7.84, -12.87, 37.44], [-7.84, -6.44, 37.44], [-10.86, -3.22, 37.44], [-9.44, -11.19, 36.13], [-12.14, -8.12, 36.0], [-12.6, -1.68, 35.83], [-9.26, -4.75, 35.69], [-10.83, -6.46, 34.39], [-10.88, -12.84, 34.4], [-7.87, -9.61, 34.38], [-12.53, -4.91, 33.14], [-9.29, -1.84, 33.26], [-9.65, -8.17, 32.72], [-12.34, -11.21, 32.6], [-1.58, -0.42, 31.79], [-13.7, -6.56, 31.17], [-11.08, -3.16, 31.49], [-12.27, -1.32, 29.87], [-9.51, -4.5, 29.66], [-15.32, -11.3, 54.52], [-6.28, -7.89, 54.45], [-5.22, -6.94, 52.38], [-16.47, -12.36, 52.33], [-13.85, -9.55, 52.94], [-6.41, -4.78, 51.43], [-3.1, -1.69, 51.3], [-15.53, -8.24, 51.0], [-6.38, -11.1, 50.93], [-7.84, -0.02, 49.63], [-13.88, -6.43, 49.64], [-4.85, -3.24, 49.65], [-15.48, -11.19, 48.34], [-6.11, -8.12, 48.21], [-6.56, -1.68, 48.04], [-3.23, -4.75, 47.9], [-4.83, -6.43, 46.6], [-16.89, -12.88, 46.6], [-13.88, -9.66, 46.59], [-6.43, -4.75, 45.29], [-3.09, -1.68, 45.15], [-15.61, -8.12, 44.98], [-6.24, -11.19, 44.85], [-13.88, -12.87, 43.54], [-13.88, -6.44, 43.54], [-4.83, -3.22, 43.54], [-15.48, -11.19, 42.24], [-6.11, -8.12, 42.1], [-6.56, -1.68, 41.93], [-3.23, -4.75, 41.79], [-4.83, -6.43, 40.49], [-16.89, -12.88, 40.49], [-13.88, -9.66, 40.49], [-6.43, -4.75, 39.19], [-3.09, -1.68, 39.05], [-15.61, -8.12, 38.88], [-6.24, -11.19, 38.74], [-13.88, -12.87, 37.44], [-13.88, -6.44, 37.44], [-4.83, -3.22, 37.44], [-15.48, -11.19, 36.13], [-6.11, -8.12, 36.0], [-6.56, -1.68, 35.83], [-3.23, -4.75, 35.69], [-4.76, -6.5, 34.32], [-16.96, -12.79, 34.41], [-13.87, -9.65, 34.38], [-6.4, -5.02, 32.85], [-3.2, -1.85, 33.15], [-15.54, -8.17, 32.65], [-6.33, -11.16, 32.58], [-7.57, -0.51, 31.94], [-8.14, -6.42, 31.1], [-4.84, -3.28, 31.27], [-6.28, -1.37, 29.95], [-2.78, -4.46, 29.71]], "largest_force_eV_per_A": 0.012}, "notes_on_the_results": {"warnings": ["ZnIn₂Te₄'s bare levels, and so the dipole, are those of its partly filled plane, and may be far from a real surface's. So may the line-up, where the crystals hardly bond."]}, "run_times": ["structure search with the learned potential PET-MAD and D3 (232 atoms): 449 s on 16 vCPUs (AMD EPYC).", "r²SCAN+rVV10 potentials and edges of a bulk crystal in our DFT code, 2 runs (7 to 10 atoms): 6 to 10 s each on 16 vCPUs (AMD EPYC).", "HSE06 band edges of a bulk crystal in our DFT code, 2 runs (7 to 10 atoms): 14 to 19 s each on 16 vCPUs (AMD EPYC).", "r²SCAN+rVV10 relaxation of a slab in our DFT code, 3 runs (112 to 232 atoms): 476 to 1,032 s each on 16 vCPUs (AMD EPYC, Intel Xeon).", "r²SCAN+rVV10 single point of a slab in our DFT code, 3 runs (112 to 232 atoms): 126 to 322 s each on 16 vCPUs (AMD EPYC, Intel Xeon)."]}